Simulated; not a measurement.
{"formula": "CaAu(SeO3)2", "space_group": "C2/c", "property": "Bader charges", "method": {"name": "r²SCAN, with Bader's analysis of the density", "program": "our DFT code", "known_error": "In our tests on over 100 crystals, our DFT code's and VASP's mean charges of an element differed by 0.01 e in the median, and by about 0.3 e at most, in perchlorates, where our DFT code's match a calculation with all the electrons."}, "notes": ["Sites are numbered by element in the order of the structure's list, and are given only where an element's atoms differ by 0.05 e or more.", "A Bader charge is not an oxidation state: in a salt it's usually smaller, and in an alloy it also counts how the atoms share the space.", "Our own script averages the atoms' charges, and gives any maximum of the density on a bond between two like atoms of a non-metal or metalloid to those atoms.", "The values leave out spin–orbit coupling.", "The remaining notes are on the crystal's structure and ground state.", "r²SCAN can choose the wrong magnetic order, or give one to a crystal that really has none."], "caution": "The crystal's structure or ground state is in some doubt; see the notes after the results.", "values": {"mean_charges_e": {"Ca": 1.68, "Au": 0.88, "Se": 2.03, "O": -1.1}, "charges_of_unlike_sites_e": {"O1": -1.07, "O2": -1.07, "O3": -1.16}, "mean_basin_volumes_Å3": {"Ca": 12.3, "Au": 21.4, "Se": 14.7, "O": 15.1}}, "structure": {"cell": {"a": 7.767, "b": 5.279, "c": 14.977, "beta": 87.44}, "sites": [["Ca", "4e", 0, 0.0725, 0.25], ["Au", "4a", 0, 0, 0], ["Se", "8f", 0.134, 0.5024, 0.3916], ["O", "8f", 0.042, 0.2987, 0.0977], ["O", "8f", 0.0313, 0.2101, 0.878], ["O", "8f", 0.2007, 0.4333, 0.2873]], "relaxed_in": "r²SCAN", "starting_structure": "a guess, made by putting other elements into a known structure and scaling its cell"}, "ground_state": {"method": "r²SCAN", "program": "our DFT code", "energy_above_hull_meV_per_atom": 88, "magnetic_order": "antiferromagnetic"}, "notes_on_the_results": {"notes": ["The remaining notes are on the crystal's structure and ground state.", "Without a U, the gap in r²SCAN of a compound with moments on an open d shell can be several times too narrow."]}, "run_times": {"this_property": ["Our DFT code, r²SCAN single point with Bader charges (40 atoms, 64 k-points, spin-polarised): 3.3 min on 16 vCPUs (AMD EPYC)."]}}